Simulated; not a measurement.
{"material": "I4/mmm WSi₂(001) on P-42₁m BaS₃(001)", "family": "metals on semiconductors and insulators", "design": {"substrate": "BaS3", "film": "WSi2", "fit": 1}, "method": "One abrupt interface between two stoichiometric slabs in vacuum, at 0 K, with the film strained to the substrate. Each crystal was relaxed beforehand in r²SCAN+rVV10 in VASP. The learned potential PET-MAD ranked its faces and endings, and with D3 chose the arrangement, and but for a ferromagnet set the film's thinning and inner displacements and each slab's far face, which DFT holds as they are. r²SCAN+rVV10 in our DFT code (PAW, 480 eV, dipole correction) relaxed up to 6 Å on each side of the interface, and the same atoms of each slab alone, for up to three pairs of endings. The values are those of the pair with the highest work of separation less what its two cuts cost in the potential. Band edges are those of the unstrained bulk crystals in HSE06, plus any spin–orbit shift from r²SCAN in VASP, lined up by the atoms' potentials in each slab's middle, and followed to the interface along any field there.", "check_against_measurements": {"summary": "The barriers were compared with published measurements on 249 pairs, whatever face was measured and with a pair's two barriers related by its measured gap, and were 0.45 eV off for electrons and 0.53 for holes (root mean square), with the largest misses on wide gaps. Their differences between two substrates under one metal beat predicting none, though for electrons only narrowly without the gaps of over 5 eV, but those between two metals on one substrate didn't: they were 0.44 eV off against 0.38, though 70% of those measured at 0.2 eV or more had the right sign. The works were compared with those of 62 pairs, mostly from liquid drops on ceramics or glass and then raised by 28% (the median by which the solid metals' calculated surface energies exceed their liquids' measured surface tensions), and were 0.76 J/m² too high on average, most of all on nitrides, SiC and diamond, and their differences were worse than predicting none (1.04 against 0.54 J/m²). The dipole is unchecked. Where two metals' barriers were calculated to differ by 0.65 eV or more, the measured difference was typically a third of that, so a ranking of metals is the calculation's, and may not hold in real contacts. The 25 electron barriers that were calculated at 0.6 eV or less, with 1.5 eV or more for holes, were 0.5 eV too low on average. About a fifth of the library was added after this comparison: most of its magnets, ordered alloys and semimetals, every crystal of over 24 atoms, and those with Pr, Nd or a noble gas. Eleven electron barriers with those metals, seven of them Cr's, were then 0.77 eV off, or 0.43 without Cr on BN, which was 2.2 eV too low. Three more were stopped unfinished.", "properties": {"electron barrier": {"bar": "missed, with an error in a change of substrate of 0.63 eV, against a bar of 0.40 and 1.31 for predicting no change", "least_change_taken_as_resolved": "0.65 eV"}, "hole barrier": {"bar": "missed, with an error in a change of substrate of 0.80 eV, against a bar of 0.40 and 1.71 for predicting no change", "least_change_taken_as_resolved": "0.8 eV"}}, "failed": {"a barrier's change between two metals on one substrate": "an error of 0.44 eV, against a bar of 0.40 and 0.38 for predicting no change", "work of separation": "an error in a change of 1.04 J/m², against a bar of 0.45 and 0.54 for predicting no change"}}, "warnings": ["Nothing tests whether the two crystals would react, or whether this interface could be grown. Other faces, endings or oxygen contents can give very different values."], "caution": "Some of these results are doubtful; see the notes after them.", "substrate": {"formula": "BaS3", "space_group": "P-42_1m", "lattice_lengths_A": [6.869, 6.869, 4.164], "face": "(001)", "cells_in_the_ending": 1, "outer_planes_before_relaxing": "S₂, S at 1.1 Å, Ba₂ at 2.0 Å, S at 2.9 Å", "hse06_gap_eV": 2.45, "spin_orbit_coupling_included": true, "bare_ionisation_energy_eV": 6.48, "bare_electron_affinity_eV": 4.03}, "film": {"formula": "WSi2", "space_group": "I4/mmm", "lattice_lengths_A": [3.204, 3.204, 7.795], "face": "(001)", "cells_in_the_ending": 1, "outer_planes_before_relaxing": "Si, W at 1.3 Å, Si at 2.6 Å", "bare_work_function_eV": 4.56}, "fit": "9 cells of WSi₂(001) on 2 of BaS₃(001), with [010] along [110], in 94.4 Å² and 161 atoms; the film is strained by +1.1% and +1.1% in the plane and −0.2% along its normal", "values": {"electron_barrier_eV": 0.88, "hole_barrier_eV": 1.57, "work_of_separation_J_per_m2": 1.5, "shortest_distance_across_A": 2.11, "interface_dipole_eV": -0.35}, "standard_errors": {}, "definitions": {"electron_barrier_eV": "The substrate's conduction edge less the Fermi level.", "hole_barrier_eV": "The Fermi level less the substrate's valence edge.", "work_of_separation_J_per_m2": "The energy to part the interface into two relaxed slabs, with the film still strained.", "shortest_distance_across_A": "The shortest distance between an atom of the substrate and one of the film.", "interface_dipole_eV": "How far joining raises the film's levels against the substrate's, from where a common vacuum level puts them."}, "search": ["the learned potential PET-MAD, with D3's dispersion, relaxed 32 placings, and has a work of separation of 1.54 J/m² for this one", "BaS₃ ends, before relaxing and in one cell of its face, in S₂, S at 1.1 Å, Ba₂ at 2.0 Å, S at 2.9 Å", "WSi₂ ends, before relaxing and in one cell of its face, in Si, W at 1.3 Å, Si at 2.6 Å"], "other_endings": [], "bonding": "shortest distance across 2.11 Å (Si–S, the film's atom first); contacts within 1.17 times their covalent radii and 0.7 Å of both atoms' shortest: Si–S 6.4 per nm² at 2.11–2.29 Å, Si–Ba 2.1 per nm² at 3.57–3.75 Å", "structure": {"cell_A": [[6.869, 6.869, 0.0], [-6.869, 6.869, 0.0], [0.0, 0.0, 46.08]], "symbols": "S S S Ba Ba S S S S S S Ba Ba S S S S S S Ba Ba S S S S S S Ba Ba S S S S S S Ba Ba S S S S S S Ba Ba S S S S S S Ba Ba S S S S S S Ba Ba S S S S S S Ba Ba S S S S S S Ba Ba S S S Si W Si Si W Si Si W Si Si W Si Si W Si Si W Si Si W Si Si W Si Si W Si Si W Si Si W Si Si W Si Si W Si Si W Si Si W Si Si W Si Si W Si Si W Si Si W Si Si W Si Si W Si Si W Si Si W Si Si W Si Si W Si Si W Si Si W Si", "substrate_atoms": 80, "positions_from_the_learned_potential_A": [[1.2, 4.65, 6.81], [-1.22, 9.1, 6.79], [-0.01, 3.44, 7.97], [-0.0, 0.01, 8.66], [3.43, 3.44, 8.66], [-3.43, 6.87, 9.53], [-4.67, 8.11, 10.63], [4.67, 5.63, 10.63], [1.24, 4.68, 10.89], [-1.25, 9.06, 10.9], [-0.0, 3.43, 12.01], [0.0, 0.0, 12.87], [3.43, 3.43, 12.87], [-3.43, 6.87, 13.73], [-4.67, 8.1, 14.86], [4.67, 5.64, 14.86], [1.23, 4.67, 15.05], [-1.23, 9.07, 15.05], [0.0, 3.43, 16.17], [0.0, 0.0, 17.03], [3.43, 3.43, 17.03], [-3.43, 6.87, 17.9], [-4.67, 8.1, 19.02], [4.67, 5.64, 19.02], [1.23, 4.67, 19.21], [-1.23, 9.07, 19.21], [0.0, 3.43, 20.33], [0.0, 0.0, 21.2], [3.43, 3.43, 21.2], [-3.44, 6.88, 22.13], [-4.72, 8.06, 23.27], [4.62, 5.56, 23.19], [1.21, 4.79, 23.28], [-1.31, 9.14, 23.56], [0.01, 3.52, 24.38], [-0.12, 13.47, 25.26], [3.01, 3.36, 25.46], [-2.76, 7.65, 26.9], [-0.05, 2.16, 27.05], [-1.5, 10.47, 27.59], [1.2, 11.52, 6.81], [-1.22, 2.23, 6.79], [-0.01, 10.31, 7.97], [-0.0, 6.88, 8.66], [-3.44, 3.44, 8.66], [3.44, 6.87, 9.53], [2.2, 8.11, 10.63], [-2.19, 5.63, 10.63], [1.24, 11.54, 10.89], [-1.25, 2.19, 10.9], [-0.0, 10.3, 12.01], [0.0, 6.87, 12.87], [3.43, 10.3, 12.87], [3.43, 6.87, 13.73], [2.2, 8.1, 14.86], [-2.2, 5.64, 14.86], [1.23, 11.53, 15.05], [-1.23, 2.2, 15.05], [0.0, 10.3, 16.17], [0.0, 6.87, 17.03], [3.43, 10.3, 17.03], [3.43, 6.87, 17.9], [2.2, 8.1, 19.02], [-2.2, 5.64, 19.02], [1.23, 11.53, 19.21], [-1.23, 2.2, 19.21], [0.0, 10.3, 20.33], [0.0, 6.87, 21.2], [3.43, 10.3, 21.2], [3.45, 6.87, 22.09], [2.27, 8.11, 23.27], [-2.18, 5.66, 23.26], [1.38, 11.4, 23.48], [-1.18, 2.17, 23.34], [0.08, 10.26, 24.62], [-0.02, 6.95, 25.31], [-3.09, 3.41, 25.42], [3.93, 6.2, 26.91], [2.56, 7.81, 26.94], [-4.17, 6.09, 26.9], [-2.35, 8.2, 39.29], [-4.65, 8.2, 38.04], [-2.35, 8.2, 36.78], [-4.65, 8.2, 35.48], [-2.36, 8.2, 34.2], [-4.65, 8.21, 32.91], [-2.35, 8.2, 31.62], [-4.65, 8.21, 30.38], [-2.37, 8.08, 29.1], [-0.06, 10.49, 39.29], [-2.36, 10.49, 38.04], [-0.06, 10.49, 36.78], [-2.36, 10.49, 35.48], [-0.07, 10.49, 34.2], [-2.36, 10.49, 32.9], [-0.07, 10.49, 31.62], [-2.34, 10.49, 30.24], [-0.02, 10.49, 29.15], [-4.64, 5.91, 39.29], [-0.07, 12.78, 38.04], [-4.64, 5.91, 36.78], [-0.07, 12.78, 35.48], [-4.65, 5.91, 34.2], [-0.07, 12.79, 32.9], [-4.65, 5.92, 31.63], [-0.06, 12.81, 30.33], [-4.6, 5.96, 29.11], [-0.06, 5.91, 39.29], [-2.36, 5.91, 38.04], [-0.06, 5.91, 36.78], [-2.36, 5.91, 35.48], [-0.07, 5.91, 34.2], [-2.35, 5.91, 32.92], [-0.06, 5.91, 31.62], [-2.34, 5.88, 30.4], [-0.07, 5.93, 29.07], [2.23, 8.2, 39.29], [-0.07, 8.2, 38.04], [2.23, 8.2, 36.78], [-0.07, 8.2, 35.48], [2.22, 8.2, 34.2], [-0.07, 8.2, 32.91], [2.22, 8.2, 31.64], [-0.06, 8.19, 30.36], [2.26, 8.14, 29.13], [-2.35, 3.62, 39.29], [2.22, 10.49, 38.04], [-2.35, 3.62, 36.78], [2.22, 10.49, 35.48], [-2.36, 3.62, 34.2], [2.22, 10.49, 32.91], [-2.36, 3.62, 31.63], [2.22, 10.49, 30.33], [-2.37, 3.61, 29.11], [2.23, 3.62, 39.29], [-0.07, 3.62, 38.04], [2.23, 3.62, 36.78], [-0.07, 3.62, 35.48], [2.22, 3.62, 34.2], [-0.06, 3.62, 32.91], [2.24, 3.62, 31.61], [-0.07, 3.64, 30.38], [2.19, 3.61, 29.11], [4.52, 5.91, 39.29], [2.22, 5.91, 38.04], [4.51, 5.91, 36.78], [2.22, 5.91, 35.48], [4.51, 5.91, 34.2], [2.22, 5.91, 32.92], [4.52, 5.91, 31.61], [2.21, 5.89, 30.39], [4.49, 6.02, 29.1], [-0.06, 1.33, 39.29], [4.51, 8.2, 38.04], [-0.06, 1.33, 36.78], [4.51, 8.2, 35.48], [-0.07, 1.34, 34.2], [4.52, 8.2, 32.92], [-0.06, 1.34, 31.62], [4.52, 8.23, 30.4], [-0.08, 1.37, 29.04]], "relaxed_positions_A": [[1.2, 4.65, 6.81], [-1.22, 9.1, 6.79], [-0.01, 3.44, 7.97], [-0.0, 0.01, 8.66], [3.43, 3.44, 8.66], [-3.43, 6.87, 9.53], [-4.67, 8.11, 10.63], [4.67, 5.63, 10.63], [1.24, 4.68, 10.89], [-1.25, 9.06, 10.9], [-0.0, 3.43, 12.01], [0.0, 0.0, 12.87], [3.43, 3.43, 12.87], [-3.43, 6.87, 13.73], [-4.67, 8.1, 14.86], [4.67, 5.64, 14.86], [1.23, 4.67, 15.05], [-1.23, 9.07, 15.05], [0.0, 3.43, 16.17], [0.0, 0.0, 17.03], [3.43, 3.43, 17.03], [-3.43, 6.87, 17.9], [-4.67, 8.1, 19.02], [4.67, 5.64, 19.02], [1.23, 4.67, 19.21], [-1.23, 9.07, 19.21], [0.0, 3.43, 20.33], [0.0, 0.0, 21.2], [3.43, 3.43, 21.2], [-3.43, 6.87, 22.15], [-4.7, 8.07, 23.28], [4.64, 5.58, 23.18], [1.24, 4.83, 23.38], [-1.31, 9.07, 23.24], [0.07, 3.51, 24.47], [-0.07, 13.35, 25.32], [3.24, 3.42, 25.47], [-2.77, 7.67, 26.96], [-0.22, 2.03, 27.1], [-0.46, 10.5, 27.01], [1.2, 11.52, 6.81], [-1.22, 2.23, 6.79], [-0.01, 10.31, 7.97], [-0.0, 6.88, 8.66], [-3.44, 3.44, 8.66], [3.44, 6.87, 9.53], [2.2, 8.11, 10.63], [-2.19, 5.63, 10.63], [1.24, 11.54, 10.89], [-1.25, 2.19, 10.9], [-0.0, 10.3, 12.01], [0.0, 6.87, 12.87], [3.43, 10.3, 12.87], [3.43, 6.87, 13.73], [2.2, 8.1, 14.86], [-2.2, 5.64, 14.86], [1.23, 11.53, 15.05], [-1.23, 2.2, 15.05], [0.0, 10.3, 16.17], [0.0, 6.87, 17.03], [3.43, 10.3, 17.03], [3.43, 6.87, 17.9], [2.2, 8.1, 19.02], [-2.2, 5.64, 19.02], [1.23, 11.53, 19.21], [-1.23, 2.2, 19.21], [0.0, 10.3, 20.33], [0.0, 6.87, 21.2], [3.43, 10.3, 21.2], [3.45, 6.88, 22.08], [2.28, 8.14, 23.26], [-2.17, 5.67, 23.28], [1.36, 11.49, 23.18], [-1.14, 2.2, 23.4], [0.09, 10.24, 24.23], [-0.03, 7.11, 25.36], [-3.07, 3.41, 25.54], [4.0, 6.15, 26.98], [2.59, 7.75, 27.0], [-4.22, 6.1, 26.97], [-2.45, 8.19, 39.34], [-4.74, 8.19, 38.09], [-2.45, 8.19, 36.84], [-4.74, 8.19, 35.54], [-2.45, 8.19, 34.26], [-4.74, 8.19, 32.97], [-2.46, 8.17, 31.68], [-4.74, 8.16, 30.41], [-2.47, 8.14, 29.18], [-0.16, 10.48, 39.34], [-2.45, 10.48, 38.09], [-0.16, 10.48, 36.84], [-2.45, 10.48, 35.54], [-0.16, 10.48, 34.26], [-2.46, 10.48, 32.97], [-0.18, 10.5, 31.66], [-2.44, 10.48, 30.4], [-0.22, 10.55, 29.1], [-4.74, 5.9, 39.34], [-0.16, 12.77, 38.09], [-4.74, 5.9, 36.84], [-0.16, 12.77, 35.54], [-4.74, 5.9, 34.26], [-0.16, 12.78, 32.96], [-4.73, 5.9, 31.68], [-0.15, 12.81, 30.37], [-4.7, 5.87, 29.16], [-0.16, 5.9, 39.34], [-2.45, 5.9, 38.09], [-0.16, 5.9, 36.84], [-2.45, 5.9, 35.54], [-0.16, 5.9, 34.26], [-2.45, 5.9, 32.97], [-0.15, 5.91, 31.64], [-2.45, 5.88, 30.42], [-0.13, 5.94, 29.09], [2.13, 8.19, 39.34], [-0.16, 8.19, 38.09], [2.13, 8.19, 36.84], [-0.16, 8.19, 35.54], [2.13, 8.19, 34.26], [-0.17, 8.2, 32.97], [2.13, 8.17, 31.69], [-0.17, 8.23, 30.38], [2.16, 8.17, 29.18], [-2.45, 3.61, 39.34], [2.13, 10.48, 38.09], [-2.45, 3.61, 36.84], [2.13, 10.48, 35.54], [-2.45, 3.61, 34.26], [2.13, 10.48, 32.96], [-2.45, 3.59, 31.63], [2.07, 10.48, 30.37], [-2.54, 3.57, 29.07], [2.13, 3.61, 39.34], [-0.16, 3.61, 38.09], [2.13, 3.61, 36.84], [-0.16, 3.61, 35.54], [2.13, 3.61, 34.26], [-0.16, 3.62, 32.96], [2.11, 3.6, 31.62], [-0.17, 3.62, 30.4], [2.16, 3.6, 29.06], [4.42, 5.9, 39.34], [2.13, 5.9, 38.09], [4.42, 5.9, 36.84], [2.13, 5.9, 35.54], [4.41, 5.9, 34.26], [2.12, 5.89, 32.97], [4.42, 5.89, 31.69], [2.13, 5.91, 30.42], [4.42, 5.89, 29.18], [-0.16, 1.32, 39.34], [4.42, 8.19, 38.09], [-0.16, 1.32, 36.84], [4.42, 8.19, 35.54], [-0.16, 1.32, 34.26], [4.42, 8.19, 32.98], [-0.16, 1.35, 31.67], [4.41, 8.17, 30.44], [-0.2, 1.38, 29.11]], "largest_force_eV_per_A": 0.061}, "notes_on_the_results": {"known_limit": "An outer plane is only partly filled on BaS₃(001) (which keeps S₂ of a plane of S₄). Such a face's bare levels may be far from a real surface's, and so may the line-up where the crystals hardly bond. The crystals have begun to react or mix, which the values include, where atoms have lost at least half of their shortest bonds to their own crystal and are bonded to the other: 4 S of BaS₃ (from S to Si). Against measurements of liquid metals on crystals with a gap, this method's works of separation did worse than predicting no change. They are those of ideal, clean faces, and can be many times the measured ones, above all on diamond, SiC and nitrides.", "warnings": ["The interface has rearranged, moving an atom of S in BaS₃ by 2.7 Å. The work includes that, and another search could end elsewhere."]}, "run_times": ["structure search with the learned potential PET-MAD and D3 (161 atoms): 360 s on 16 vCPUs (AMD EPYC).", "r²SCAN+rVV10 potentials and edges of a bulk crystal in our DFT code (8 atoms): 10 s on 16 vCPUs (Intel Xeon).", "HSE06 band edges of a bulk crystal in our DFT code (8 atoms): 15 s on 16 vCPUs (Intel Xeon).", "r²SCAN+rVV10 relaxation of a slab in our DFT code, 3 runs (80 to 161 atoms): 136 to 1,583 s each on 16 vCPUs (Intel Xeon).", "r²SCAN+rVV10 single point of a slab in our DFT code, 3 runs (80 to 161 atoms): 62 to 325 s each on 16 vCPUs (AMD EPYC, Intel Xeon)."]}